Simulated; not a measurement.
{"formula": "Pd5Pt", "space_group": "C2/m", "property": "magnetocrystalline anisotropy and orbital moments", "method": {"name": "r²SCAN with spin–orbit coupling, in the projected form, by second variation, summed by tetrahedra, without the spins' canting", "program": "dft", "known_error": "On 20 ferromagnetic metals in our tests, given their measured structures and orders, it had the measured easy direction for 16 and the anisotropy constant within a factor of two for 10, but another order can reverse its sign. r²SCAN has no unique form for spins that can tilt. On 60 random magnets with small cells, in the DFT code but with smearing, older PAW data and coarser k-meshes, the spin–orbit part in its multicollinear form, which we trust less, differed from the projected form's by a median of 21%, and had the other sign for 6."}, "notes": ["The anisotropy field is 2K/M, the magnetic hardness is √(K/μ₀M²), and the bound on the energy product is for a coercivity as large as that field.", "With so heavy an element, second variation can be a third off a self-consistent result.", "The anisotropy is for 0 K, and includes the dipolar energy. We haven't tested the orbital moments against measurements.", "An element's sites are numbered as they come in the structure.", "The remaining notes are on the crystal's structure and ground state.", "The magnetic orders were compared without spin–orbit coupling, which is strong on Pt, and can change which is lowest."], "caution": "The crystal's structure or ground state is in some doubt; see the notes after the results.", "values": {"anisotropy_constant_MJ_per_m3": 2.02, "anisotropy_energy_meV_per_magnetic_atom": 0.19, "easy_axis": "[0.14 0 1]", "hard_axis": "[1 0 0.20]", "direction_is_clear_of_the_k_point_error": true, "anisotropy_field_T": 15, "magnetic_hardness_parameter": 4.59, "bound_on_the_energy_product_kJ_per_m3": 24, "spin_magnetisation_T": 0.35, "orbital_moments_μB": {"spins along [0.14 0 1]": {"Pd1": 0.046, "Pd2": 0.046, "Pd3": 0.003, "Pt": 0.251}, "spins along b": {"Pd1": 0.022, "Pd2": 0.033, "Pd3": 0.038, "Pt": 0.232}}}, "structure": {"cell": {"a": 4.797, "b": 8.311, "c": 4.792, "beta": 109.36}, "sites": [["Pd", "2a", 0, 0, 0], ["Pd", "4g", 0, 0.3346, 0], ["Pd", "4h", 0, 0.1671, 0.5], ["Pt", "2d", 0, 0.5, 0.5]], "relaxed_in": "r²SCAN", "starting_structure": "a guess, made by putting other elements into another crystal's structure, and relaxing or resizing it with learned potentials"}, "ground_state": {"method": "r²SCAN", "program": "dft", "energy_above_hull_meV_per_atom": 2, "magnetic_order": "ferromagnetic"}, "notes_on_the_results": {"notes": ["Spin–orbit coupling is added to the collinear state by second variation. In r²SCAN the spin moments within atomic spheres are Pd1 0.45, Pd2 0.46, Pd3 0.44, Pt 0.56 μB. The magnetic atoms are taken to be those of Pd1, Pd2, Pd3 and Pt.", "The easiest direction is [0.14 0 1]. Spins along b cost 0.190 meV per magnetic atom more, and along [1 0 0.20], the hardest, 0.276. The barrier between the first two is K = 2.02 MJ/m³, to within about 0.22 from the k-points and how they are summed.", "In meV per magnetic atom, the energy along b less that along [0.14 0 1] is made of +0.156 from spin–orbit coupling in second variation with smearing, +0.034 from removing the smearing and +0.000 from the dipolar fields between the atoms (without a sample's shape). Half the change in each element's spin–orbit energy is Pd −0.013, Pt +0.091. That splits what two elements cause together equally between them, and would add up to the first part if second order were exact. Here the shares add up to +0.078, which is far from it, so they are at best a rough guide to which element causes the anisotropy.", "Orbital moments are means over a site's atoms, projected on orthogonalised (Löwdin) atomic orbitals, in second variation, and positive where parallel to the atom's spin.", "The dipolar part is summed over the spin density of the run without spin–orbit coupling. It leaves out each atom's field on itself, taking an atom to be all the points that lie nearest to it.", "In its projected form, r²SCAN sees the spin density only along the direction that is being tested, so a tilt of the spins away from that direction has no exchange field. Symmetry lets the spins cant when they lie along some of these directions. The projected form leaves out the energy of that canting, which can exceed the whole anisotropy, and reverse its sign.", "The finest k-mesh has 13,824 points. The directions' energies are summed on it by tetrahedra, which have no smearing but converge more slowly with the k-mesh. The density, the spin and orbital moments and the elements' shares have a Gaussian smearing of 0.1 eV. The PAW data and the cutoff, of 627 eV, are the defaults of the DFT code.", "The remaining notes are on the crystal's structure and ground state.", "DFT often gives a metal weak moments that the real one lacks, so this one's may not be real.", "Spin–orbit coupling takes the ground state's density of states at the Fermi level from 1.39 to 1.66 per eV per atom. So large a change may come from a sharp peak, and is then unreliable.", "Spin–orbit coupling takes the ground state's largest spin moment from 0.51 to 0.35 μB."]}, "run_times": {"this_property": ["r²SCAN single point (6 atoms, 8×8×8 k-mesh, spin-polarised): 27 s on 8 vCPUs (Intel Xeon).", "NumPy and SciPy, dipolar sum over the spin density: 2 s on 8 vCPUs (Intel Xeon).", "r²SCAN single point with force-theorem magnetic anisotropy, continued from the converged state, 2 runs (6 atoms, 8×8×8 k-mesh, spin-polarised): 3.3 min (16×16×16 k-mesh for the non-self-consistent bands) and 9.1 min (24×24×24 k-mesh for the non-self-consistent bands) on 8 vCPUs (Intel Xeon).", "Together these used 1.7 vCPU-hours."]}}